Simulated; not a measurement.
{"property": "local vibrational modes of a defect", "host": "silicon", "formula": "Si", "defect": "Te on a site of Si paired with an interstitial N", "symbol": "Te_Si–N_i", "charge": "+1", "space_group_of_the_host": "Fd-3m", "series": ["Local modes of an interstitial N paired with another defect, in silicon", "Local modes of Te_Si–N_i in silicon, by charge", "Local modes of Te_Si–N_i(+1) across hosts"], "method": "Every value is calculated by DFT, and not measured, in the plane-wave PAW program VASP 6.6.1, and is in the meta-GGA r²SCAN unless it's under another method's name. The cell has 216 sites, on the lattice of r²SCAN in our DFT code, with one mean-value k-point, a cutoff of 500 eV and the PAW files N_GW_new, Si and Te_GW. Its charge has a uniform background, and its forces no correction for that. Each run began with a rough one in PBEsol, from neutral atoms, whose mismatch in charge can set off a BRMIX warning there. The form and spin that it starts from were the lowest at this charge in HSE06, in a search of many sites, shapes and spins in our DFT code, on an earlier build, in which this charge is stable for some Fermi levels. That leaves out states whose carrier spreads into the host's bands. Such a search misses a lower form in about 4% of cases. r²SCAN relaxed that start, and moved the light atom (N#1) by ±0.02 Å along three axes. The other force constants began as the perfect supercell's in r²SCAN, with guessed springs for new bonds. Those that a local mode needs were then calculated, by further moves along it, until at least 95% of it lay along calculated moves. That analysis is by our own code. To compare methods, r²SCAN, the screened hybrid HSE06 and the GGAs PBEsol and RPBE were each set to relax the defect in a cell of 64 sites with one k-point, and to move it there along the highest of those modes, up to three (only the highest of a degenerate set), allowing for a small change in their shape. All keep that one lattice. Each method's own would change its values. There is no dispersion term, spin–orbit coupling, temperature or zero-point expansion of the lattice.", "lab_check": "For modes of heavier atoms, r²SCAN passed a check against 45 measured lines in semiconductors, with none in an oxide. It found no mode for one. Its harmonic values of the rest were 2.0% off on average and 9% at worst, and its changes between defects in one host were 8% off, with the right sign in 269 of the 270 that were over 3%. HSE06 was about 2% off, and PBEsol and RPBE 3 to 4% too low. Over both H and heavier atoms, 45 isotope shifts were 4.6% off. Most of the measured lines were read in abstracts, reviews and tables, and no mode in a gap of the host's bands was among them.", "known_error": "In four defects in silicon, a 2×2×2 k-mesh changed the local modes in this cell by at most 1.3%. But it changed the two of H beside Pt by 6% and 25%, and H beside Ag didn't converge on it, so a defect with a deep level and a soft bond can be much further off. Harder PAW files at 950 eV changed 115 defects' modes by 0.5% on average and 7% at most. Moving every atom changed three defects' by at most 0.2%. A mode near a band's edge can count as local in one cell and not in another, and one can be missed if it's weakly localised, above all in a gap, or if it lies mostly on a displaced neighbour. Under 1,000 cm⁻¹ HSE06's values, which come from its forces, are now and then rough. ", "definitions": "A local mode here lies outside the perfect crystal's phonon bands (over 1% above their top, or in a gap and 2.5% clear of them), and has at least 30% of its kinetic energy on the light atoms and their neighbours. The defect's other atoms may have modes of their own, which are given apart, and only where they were calculated and lie over 2% above the bands. The point group is that of the atoms within about 3 Å of the defect, to 0.05 Å. Modes that it makes degenerate are given as one, at their mean, since the cell's shape and its k-points can split them, and can lower the point group too. Wavenumbers are harmonic unless they're called anharmonic, and are for each element's commonest isotope. Whether a mode shows in infrared absorption or Raman scattering isn't calculated. A light atom's force constants and own wavenumbers are with every other atom held, along its three principal axes, and aren't lines of a spectrum. Its quartiles are those of the wavenumbers among which its kinetic energy along that axis is shared once all atoms move. Inside the host's bands these are rough, since they rest mostly on the perfect crystal's force constants, and are no sharp lines. A small v is a vacancy.", "structure_in_r²SCAN": {"shape": "One N lies between the sites, with 3 Si at 1.71 to 1.76 Å. One Te lies on a 4-fold site of Si, with 4 Si at 2.56 to 2.99 Å. Those two atoms are 4.43 Å apart. Of the host's other atoms, these have drawn apart: Si–Si from 2.36 to 3.15 Å.", "point_group": "Cs", "atoms_Å": {"N#1": "0.000 0.000 0.000", "Si#2": "1.155 -1.147 -0.534", "Si#3": "-0.500 0.499 1.586", "Si#4": "-1.201 1.206 -0.436", "Te#5": "-3.045 3.050 1.028"}, "largest_force_left_eV/Å": 0.007}, "electrons_in_r²SCAN": {"net_spin_μB": 0, "least_gap_within_one_spin_at_the_k_point_eV": 1.09, "energies_of_other_net_spins_above_it_unrelaxed_with_64_sites_and_one_k_point_eV": {"2 μB": 1.27}}, "top_of_the_host's_phonon_bands_in_r²SCAN": "519 cm⁻¹, from the force constants of a perfect cell of 216 sites.", "local_modes": [{"r²SCAN_wavenumber_cm⁻¹": 1039, "degeneracy": 1, "lies": "100% above the host's phonon bands", "shares_of_its_kinetic_energy": {"N#1": 0.81, "Si#2": 0.08, "Si#3": 0.07, "Si#4": 0.04}, "moves_for_a_longest_of_1": {"N#1": "-0.64 0.63 0.43", "Si#2": "0.15 -0.15 -0.07", "Si#3": "0.05 -0.05 -0.19", "Si#4": "0.10 -0.10 0.06"}, "changes_of_bonds_with_those_moves": {"N#1–Si#2": 1.21, "N#1–Si#3": -0.97, "N#1–Si#4": -0.92}, "direction_of_N#1's_move": "9° from a ⟨111⟩ direction", "isotopes_in_r²SCAN": [{"change": "¹⁵N in place of ¹⁴N at N#1", "wavenumber_cm⁻¹": 1011, "shift_cm⁻¹": -28.4}], "by_method_with_64_sites_and_one_k_point_cm⁻¹": {"r²SCAN": 1046, "HSE06": 1063, "PBEsol": 1015, "RPBE": 1013}, "methods'_range_as_%_of_their_mean": 4.8}, {"r²SCAN_wavenumber_cm⁻¹": 682, "degeneracy": 1, "lies": "31% above the host's phonon bands", "shares_of_its_kinetic_energy": {"N#1": 0.64, "Si#3": 0.25, "Si#4": 0.06, "Si#2": 0.04}, "moves_for_a_longest_of_1": {"N#1": "-0.33 0.33 -0.88", "Si#2": "0.12 -0.12 -0.01", "Si#3": "-0.08 0.08 0.43", "Si#4": "0.15 -0.15 0.07"}, "changes_of_bonds_with_those_moves": {"N#1–Si#2": 0.33, "N#1–Si#3": 1.06, "N#1–Si#4": -0.89}, "direction_of_N#1's_move": "27° from a ⟨111⟩ direction", "isotopes_in_r²SCAN": [{"change": "¹⁵N in place of ¹⁴N at N#1", "wavenumber_cm⁻¹": 668, "shift_cm⁻¹": -14.4}, {"change": "³⁰Si in place of ²⁸Si at Si#3", "wavenumber_cm⁻¹": 677, "shift_cm⁻¹": -5.5}], "by_method_with_64_sites_and_one_k_point_cm⁻¹": {"r²SCAN": 692, "HSE06": 701, "PBEsol": 681, "RPBE": 672}, "methods'_range_as_%_of_their_mean": 4.4}, {"r²SCAN_wavenumber_cm⁻¹": 599, "degeneracy": 1, "lies": "15% above the host's phonon bands", "motion": "It's mostly a motion of other atoms, with under a tenth of its kinetic energy on N#1.", "shares_of_its_kinetic_energy": {"Si#4": 0.47, "Si#3": 0.22, "Si#2": 0.19, "N#1": 0.05}, "moves_for_a_longest_of_1": {"N#1": "-0.04 0.03 0.44", "Si#2": "0.43 -0.42 -0.19", "Si#3": "0.12 -0.12 0.66", "Si#4": "-0.51 0.50 -0.70"}, "changes_of_bonds_with_those_moves": {"N#1–Si#2": 0.82, "N#1–Si#3": 0.11, "N#1–Si#4": 0.92}, "isotopes_in_r²SCAN": [{"change": "¹⁵N in place of ¹⁴N at N#1", "wavenumber_cm⁻¹": 598, "shift_cm⁻¹": -1.1}, {"change": "³⁰Si in place of ²⁸Si at Si#4", "wavenumber_cm⁻¹": 589, "shift_cm⁻¹": -9.6}], "by_method_with_64_sites_and_one_k_point_cm⁻¹": {"r²SCAN": 602, "HSE06": 610, "PBEsol": 580, "RPBE": 585}, "methods'_range_as_%_of_their_mean": 5.1}], "light_atoms_in_r²SCAN": [{"atom": "N#1", "neighbours_Å": {"Si#2": 1.713, "Si#3": 1.736, "Si#4": 1.757}, "principal_axes": [{"axis": "-0.64 0.64 0.43", "force_constant_eV/Å²": 46.1, "own_wavenumber_cm⁻¹": 946, "quartiles_cm⁻¹": [1040, 1040, 1040]}, {"axis": "0.30 -0.31 0.90", "force_constant_eV/Å²": 17.2, "own_wavenumber_cm⁻¹": 577, "quartiles_cm⁻¹": [340, 680, 680]}, {"axis": "0.71 0.71 0.01", "force_constant_eV/Å²": 3.18, "own_wavenumber_cm⁻¹": 248, "quartiles_cm⁻¹": [180, 260, 260]}]}], "bonds_by_method_with_64_sites_and_one_k_point_Å": {"mean from N#1 to Si#2, Si#3 and Si#4": {"r²SCAN": 1.731, "HSE06": 1.728, "PBEsol": 1.74, "RPBE": 1.745}}, "host_crystal": {"primitive_cell_Å": ["0.0000 2.7221 -2.7221", "-2.7221 -2.7221 0.0000", "0.0000 2.7221 2.7221"], "supercell_matrices": {"216 sites": [[-3, -6, -3], [-3, 0, 3], [-3, 0, -3]], "64 sites": [[-2, -4, -2], [-2, 0, 2], [-2, 0, -2]]}}, "run_times": ["r²SCAN relaxation, force constants and local modes, in VASP, in the main cell (217 atoms): 3,203 s on 32 vCPUs (AMD EPYC).", "r²SCAN relaxation and displacements, in VASP, in the small cell (65 atoms): 647 s on 16 vCPUs (AMD EPYC).", "HSE06 relaxation and displacements, in VASP, in the small cell (65 atoms): 759 s on 16 vCPUs (AMD EPYC).", "PBEsol relaxation and displacements, in VASP, in the small cell (65 atoms): 171 s on 16 vCPUs (Intel Xeon).", "RPBE relaxation and displacements, in VASP, in the small cell (65 atoms): 142 s on 16 vCPUs (AMD EPYC).", "r²SCAN single point at another spin, in VASP, in the small cell (65 atoms): 76 s on 16 vCPUs (AMD EPYC)."]}